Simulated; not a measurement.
{"formula": "CaLa4Cu6S10", "space_group": "P-1", "property": "effective masses", "method": {"name": "r²SCAN without spin–orbit coupling or phonons, as the bare bands' conductivity masses, averaged over each edge's carriers at 300 K", "program": "The DFT code and BoltzTraP2 26.3.1", "known_error": "In our tests against HSE06 with spin–orbit coupling, r²SCAN's mean masses were 8% off for the electrons of 12 semiconductors and 13% off for the holes of nine, which were mostly too light."}, "notes": ["A carrier's mass is the harmonic mean over directions.", "The distance to the next band is the least at one k-point, among the states within 0.1 eV of the edge.", "Coordinates of k are in the reciprocal axes of the conventional cell.", "The remaining notes are on the crystal's structure and ground state.", "r²SCAN puts Cu's and Ag's filled d levels too high, so such a compound's gap is typically 0.6 to 1.1 eV too narrow, and can close."], "values": {"electron_mass_mₑ": 1.5, "electron_masses_by_direction_mₑ": {"at 15° from [1−11]": 0.98, "at 25° from the normal to the ac plane": 1.5, "at 16° from [10−1]": 2.8}, "electron_density_of_states_mass_mₑ": 2.5, "effective_density_of_conduction_states_at_300_K_per_cm3": 1e+20, "conduction_bottom_at": "near k = (0.14, −0.02, 0.35)", "distance_to_the_next_conduction_band_eV": 0.04, "hole_mass_mₑ": 0.99, "hole_masses_by_direction_mₑ": {"at 4° from [10−1]": 0.58, "at 19° from [101]": 1.3, "along b": 1.9}, "hole_density_of_states_mass_mₑ": 1.1, "effective_density_of_valence_states_at_300_K_per_cm3": 2.9e+19, "valence_top_at": "Γ", "distance_to_the_next_valence_band_eV": 0.02}, "structure": {"cell": {"a": 6.647, "b": 7.354, "c": 8.931, "alpha": 95.66, "beta": 105.8, "gamma": 90.33}, "sites": [["Ca", "1a", 0, 0, 0], ["La", "2i", 0.2265, 0.4273, 0.3314], ["La", "2i", 0.4354, 0.0902, 0.7446], ["Cu", "2i", 0.0607, 0.8335, 0.4505], ["Cu", "2i", 0.161, 0.3958, 0.9274], ["Cu", "2i", 0.2725, 0.6993, 0.8476], ["S", "2i", 0.0318, 0.9046, 0.7042], ["S", "2i", 0.1774, 0.407, 0.6723], ["S", "2i", 0.1942, 0.6781, 0.0864], ["S", "2i", 0.3786, 0.207, 0.0778], ["S", "2i", 0.4131, 0.7711, 0.4989]], "relaxed_in": "r²SCAN", "starting_structure": "a guess, made by putting other elements into another crystal's structure, and relaxing or resizing it with learned potentials"}, "ground_state": {"method": "r²SCAN", "program": "dft", "energy_above_hull_meV_per_atom": 4, "magnetic_order": "none"}, "run_times": {"this_property": ["r²SCAN single point with band energies, 5 runs (21 atoms, 30 k-points): from 21 s (bands at 74 k-points) to 62 s (bands at 320 k-points) on 16 vCPUs (AMD EPYC), summing to 3.7 min.", "r²SCAN single point with band energies (21 atoms, 30 k-points, bands at 1 k-point): 35 s on 4 vCPUs (AMD EPYC).", "BoltzTraP2, band interpolation and Boltzmann transport (21 atoms, 8 bands, 593 irreducible k-points): 7 s on 4 vCPUs (AMD EPYC).", "Together these used 63 vCPU-minutes."]}}